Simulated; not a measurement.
{"reaction": "SiH2I2 + PH3 → PH2SiHI2 + H2", "what": "Protolysis in the gas: the PH2 of PH3 takes the place of H on Si, and that leaves with its H.", "about": "One reaction of two uncharged molecules in the gas. The first is a precursor for atomic layer or chemical vapour deposition, a fragment of one or the product of its earlier exchanges, and the other a co-reactant, etchant, by-product or radical that it may meet. Such reactions run where doses overlap, and are only analogues of those on a surface. The reaction was listed by rule, so the same pair may react faster in another way, and its molecules may never have been made. Each is taken as a monomer, though some, such as BH3 and many of Al's, dimerise. Formulas show which atoms are joined, and no multiple bonds.", "method": {"program": "PySCF 2.15.1, in Gaussian basis sets with density fitting. Elements beyond Kr have scalar-relativistic core potentials, and lighter ones no relativity.", "search": "The learned potential OrbMol-v2 searched each molecule's shapes, conformers and spins. It sought the path from random guesses with the bonds half made, and by drawing the free molecules together, and followed each saddle down on both sides. Isomers of one complex are taken to interconvert freely.", "structures": "The lowest few forms of each molecule and the lowest path's saddles were relaxed in ωB97X-D3(BJ), in def2-TZVP with def2-SVP on C and H. So were that path's intermediates, and the reactants' complex and the deepest one where the potential binds them by over 34 kJ/mol, in one whole spin. That functional also gave the harmonic vibrations (by finite differences), the dipoles, the Mayer bond orders and the Hirshfeld charges, whose free atoms are spherical, spin-restricted Hartree–Fock ones.", "energies": "Single points on those structures in def2-TZVPD, with no counterpoise correction. ωB97M-V is the main method, and each molecule has the spin that is lowest in it. Open shells are unrestricted, and so is a singlet saddle, pair's complex or molecule with a partly filled d shell, where ωB97X-D3(BJ) finds that lower. Those states were tested for stability only in that functional, from which the others start. The d⁰ molecules of Cr, Ru and Os were tested too, unless a doubt says otherwise, but are taken as open shells only where all four functionals prefer that by 8 kJ/mol or more, since exact exchange favours it. Other singlet molecules are restricted and untested. r²SCAN has no exact exchange, and usually puts barriers too low. Spin–orbit coupling is left out, but for the levels of free O, OH and halogen atoms, which are from separate first-order PBE0 runs in our DFT code.", "CCSD(T)": "On restricted Hartree–Fock orbitals with a frozen core, in def2-TZVPP, plus MP2's change on going to def2-QZVPP. It isn't extrapolated to a complete basis. Transition metals' outer s and p shells, and the d shells of Ga to Br and In to I, are correlated in these valence bases with no counterpoise correction, which overbinds their saddles and complexes (by up to 26 kJ/mol, or 39%, in a few tests in MP2).", "thermal_terms": "Ideal gases at 1 bar, of rigid rotors with unscaled harmonic vibrations, each in one conformer. The entropy of modes under about 100 cm⁻¹ is damped by Grimme's formula. All the methods share these terms.", "rates": "Transition-state theory from the free reactants over each saddle, with Eckart's tunnelling. That is in series with their meeting, as hard spheres 5 Å across, and with the products' parting, by detailed balance with such a meeting (or for a single product, with its falling apart at kT/h). They're forward rates, in the limit of high pressure, with any complex in a steady state. An error of 10 kJ/mol changes one eightfold at 300 °C. The shared entropies' error can be tenfold too, and isn't in the spread."}, "known_errors": ["Against measurements on small molecules, ωB97M-V missed three of our five marks. Its reaction enthalpies are off by 7 kJ/mol on average (8%) in 27 cases with no transition metal, which passed, and by 20 (24%) in 14 with one, which missed. Its 16 rates of abstraction are off threefold on average, which passed. Its 12 other rates are off twentyfold, and their changes between like cases by 106%, which missed. The worst are its only two of transition metals: Ti(NMe2)4 with NH3 is ten million times too slow, for no known reason, and Fe(CO)4 with H2, which changes spin, 20,000 times too fast. Its 20 activation energies are off by 7 kJ/mol (42%), which missed. In that order CCSD(T), which lacks that Ti case, is off by 6%, 16%, elevenfold, eightfold and 21%. Four more cases have no calculated rate. Nearly all the rates are of silanes and germanes, and none is of Mo, W, Ru, Rh or Ir, nor of an exchange between centres, a silylation, an addition to an oxo or a transfer of O.", "In 47 random cases with a rate, most of them small, a separate search from other random starts gave one over ten times higher in 1 (2%), by 300,000 times, and over ten times lower in 2.", "DFT refines only the potential's lowest saddle for a stage, unless that fails. "], "molecules": {"SiH2I2": {"spin": "singlet", "reacting_bonds": ["Si–H 1.48 Å, order 0.94"], "charges_e": ["Si +0.24"], "dipole_D": 0.84, "symmetry_number": 2}, "PH3": {"spin": "singlet", "reacting_bonds": ["H–P 1.42 Å, order 0.98"], "dipole_D": 0.72, "symmetry_number": 3}, "PH2SiHI2": {"spin": "singlet", "reacting_bonds": ["Si–P 2.22 Å, order 1.09"], "charges_e": ["Si +0.19"], "dipole_D": 1.47, "symmetry_number": 1}, "H2": {"spin": "singlet", "reacting_bonds": ["H–H 0.76 Å, order 1.00"], "dipole_D": 0.0, "symmetry_number": 2}}, "reaction_enthalpy_at_298_K_kJ_mol": {"ωB97M-V": -11.5, "PW6B95-D3(BJ)": -16.8, "PBE0-D3(BJ)": -20.3, "r²SCAN-D4": -19.5, "CCSD(T)": -13.5, "range": "8.8 kJ/mol, 54% of their mean size", "signs": "agree"}, "of_which_zero_point_kJ_mol": -10.6, "reaction_entropy_at_298_K_J_mol_K": -25.7, "ωB97M-V_reaction_free_energy_at_1_bar_kJ_mol": {"100 °C": -1.7, "200 °C": 0.6, "300 °C": 2.5, "400 °C": 4.3}, "paths": [{"whole_spin": "singlet", "tries": 192, "path": "The lowest found. A lower one may exist.", "stages": [{"saddle_between": "the reactants' complex and the products' complex, by descents in DFT", "imaginary_mode_cm-1": "1634i", "enthalpy_over_the_free_reactants_at_298_K_kJ_mol": {"ωB97M-V": 229.6, "PW6B95-D3(BJ)": 210.4, "PBE0-D3(BJ)": 192.2, "r²SCAN-D4": 193.4, "CCSD(T)": 229.1, "range": "37.4 kJ/mol, 18% of their mean size", "signs": "agree"}, "of_which_zero_point_kJ_mol": -2.7, "entropy_at_298_K_J_mol_K": -146.6, "parting": ["Si–H 1.80 Å, order 0.46", "H–P 1.54 Å, order 0.67"], "forming": ["Si–P 2.25 Å, order 0.97", "H–H 1.22 Å, order 0.26"], "other_bonds_between_the_two": ["H–P 2.17 Å, order 0.14"], "charge_on_the_first_reactants_atoms_e": -0.23, "structure_Å": "I 0.00 0.00 0.00; Si -0.66 -0.01 2.34; H 0.79 -1.01 2.72; H -0.08 1.04 3.21; I -3.03 0.74 2.12; P -1.01 -1.81 3.64; H 0.51 -1.59 3.76; H -2.22 -2.27 4.27; H -0.84 -2.84 2.70"}]}], "rates": {"°C": [100, 200, 300, 400], "log10_rate_constant_cm3_per_molecule_and_s": {"ωB97M-V": [-45.0, -38.7, -34.3, -31.2], "PW6B95-D3(BJ)": [-42.4, -36.6, -32.6, -29.7], "PBE0-D3(BJ)": [-39.8, -34.6, -30.9, -28.3], "r²SCAN-D4": [-40.0, -34.7, -31.0, -28.4], "CCSD(T)": [-45.0, -38.6, -34.3, -31.1], "range": [5.2, 4.1, 3.4, 2.9]}, "ωB97M-V_log10_chance_per_collision": [-35.6, -29.3, -25.0, -21.9], "ωB97M-V_limited_at_300_°C_by": "a saddle", "ωB97M-V_tunnelling_factor_at_the_highest_saddle": [15.0, 3.7, 2.3, 1.8]}, "run_times": ["search over shapes, conformers and spins, with the learned potential OrbMol-v2, 4 runs (2 to 7 atoms): 12 to 14 s each on 4 vCPUs (AMD EPYC, Intel Xeon).", "ωB97X-D3(BJ) relaxations and vibrations, and single points in four functionals, in PySCF, 3 runs (2 to 5 atoms): 8 to 118 s each on 4 vCPUs (AMD EPYC).", "ωB97X-D3(BJ) relaxations and vibrations, and single points in four functionals, in PySCF (7 atoms): 184 s on 8 vCPUs (AMD EPYC).", "search for a reaction's path, with the learned potential OrbMol-v2, 2 runs (9 atoms): 153 to 201 s each on 16 vCPUs (AMD EPYC, Intel Xeon).", "ωB97X-D3(BJ) saddle search and vibrations, and single points in four functionals, in PySCF (9 atoms): 853 s on 8 vCPUs (AMD EPYC).", "CCSD(T) in a triple-zeta basis, and MP2 in that and a quadruple-zeta one, in PySCF (9 atoms): 836 s on 16 vCPUs (AMD EPYC).", "CCSD(T) in a triple-zeta basis, and MP2 in that and a quadruple-zeta one, in PySCF, 2 runs (5 to 7 atoms): 122 to 559 s each on 8 vCPUs (AMD EPYC, Intel Xeon).", "CCSD(T) in a triple-zeta basis, and MP2 in that and a quadruple-zeta one, in PySCF, 2 runs (2 to 4 atoms): 4 to 7 s each on 4 vCPUs (AMD EPYC)."]}